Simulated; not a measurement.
{"material": "Pm-3m Ca₃BiN(100) on Pbca HfO₂(001)", "family": "junctions of semiconductors and insulators", "design": {"substrate": "HfO2 Pbca", "film": "Ca3BiN", "fit": 1}, "method": "One abrupt interface between two stoichiometric slabs in vacuum, at 0 K, with the film strained to the substrate. Indices are on the axes of each space group's standard setting. Each crystal was relaxed beforehand in r²SCAN+rVV10 in VASP. The learned potential PET-MAD ranked its faces and endings, and with D3 chose the arrangement, and but for magnetic metals and some other magnets set the film's thinning and inner displacements and each slab's far face, which DFT holds as they are. r²SCAN+rVV10 in our DFT code (PAW, 480 eV, dipole correction) relaxed up to 6 Å on each side of the interface, and the same atoms of each slab alone, for up to three pairs of endings. The values are those of the pair with the highest work of separation less the cost of its two cuts, which is the potential's less what the bare slabs gain in DFT. Band edges are those of the unstrained bulk crystals in HSE06, plus any spin–orbit shift, lined up by the atoms' potentials in each slab's middle, and followed to the interface along any field there. The spin–orbit shifts of Ca₃BiN are HSE06's own, on that build. They're how far the whole zone's edges move, against the mean potential, when the coupling is turned on. The spin–orbit shifts of HfO₂ are from r²SCAN in VASP.", "check_against_measurements": {"summary": "The valence offsets were compared with published measurements on 103 pairs, whatever face was measured, and the conduction offsets on 40, many of them derived from measured gaps. They were 0.91 and 0.93 eV off (root mean square). Half of the valence offsets were within 0.38 eV, but 19 missed by over 1 eV, and the worst by 3.9 eV. Sorted afterwards, those with a face that is said to be made neutral by a partly filled plane, or with a warning of a field, did no better than predicting no change, and those with a gap of over 6 eV were about 1.2 eV off. The work and the dipole are unchecked. About a fifth of the library was added after this comparison: most of its magnets, ordered alloys and semimetals, every crystal of over 24 atoms, and those with Pr, Nd or a noble gas.", "properties": {"valence offset": {"bar": "missed, with a mean error in a change of 0.92 eV, against a bar of 0.35 and 1.76 for predicting no change", "least_change_taken_as_resolved": "0.95 eV"}, "conduction offset": {"bar": "missed, with a mean error in a change of 0.70 eV, against a bar of 0.35 and 1.42 for predicting no change", "least_change_taken_as_resolved": "0.95 eV"}}}, "warnings": ["Nothing tests how far the two crystals would react in time, or whether this interface could be grown. Other faces, endings or oxygen contents can give very different values."], "caution": "Some of these results are doubtful; see the notes after them.", "substrate": {"formula": "HfO2", "space_group": "Pbca", "lattice_lengths_A": [5.037, 9.968, 5.214], "face": "(001)", "cells_in_the_ending": 1, "outer_planes_before_relaxing": "O₂, O₂ at 0.6 Å, Hf₂ at 1.1 Å, Hf₂ at 1.4 Å (the cut goes through a plane of O₄, and leaves it partly filled, with O₂)", "on_the_relaxed_bare_face": "each element's outermost atom lies at a depth of 0.0 Å for O and 1.0 Å for Hf", "hse06_gap_eV": 5.99, "r2scan_rvv10_gap_without_spin_orbit_coupling_eV": 4.88, "spin_orbit_coupling_included": true, "bare_ionisation_energy_eV": 9.2, "bare_electron_affinity_eV": 3.21}, "film": {"formula": "Ca3BiN", "space_group": "Pm-3m", "lattice_lengths_A": [4.877, 4.877, 4.877], "face": "(100)", "cells_in_the_ending": 2, "outer_planes_before_relaxing": "Ca₂N, Ca₂Bi₂ at 2.4 Å", "on_the_relaxed_bare_face": "each element's outermost atom lies at a depth of 0.0 Å for Ca, 0.1 Å for N and 2.2 Å for Bi", "note": "The lattice lengths are the unstrained crystal's, and the bare levels the strained film's.", "hse06_gap_eV": 0.6, "r2scan_rvv10_gap_without_spin_orbit_coupling_eV": 0.7, "spin_orbit_coupling_included": true, "bare_ionisation_energy_eV": 2.34, "bare_electron_affinity_eV": 1.73}, "fit": "2 cells of Ca₃BiN(100) on 1 of HfO₂(001), with [001] along [100], in 50.2 Å² and 134 atoms; the film is strained by +3.3% and +2.2% in the plane and −1.1% along its normal", "values": {"valence_offset_eV": 4.15, "conduction_offset_eV": -1.24, "work_of_separation_J_per_m2": 1.81, "shortest_distance_across_A": 1.98, "interface_dipole_eV": -2.72, "alignment": "straddling (type I), with the lower conduction edge in Ca₃BiN and the higher valence edge in Ca₃BiN"}, "standard_errors": {}, "definitions": {"valence_offset_eV": "The film's valence edge less the substrate's.", "conduction_offset_eV": "The film's conduction edge less the substrate's.", "work_of_separation_J_per_m2": "The energy to part the interface into two relaxed slabs, with the film still strained.", "shortest_distance_across_A": "The shortest distance between an atom of the substrate and one of the film.", "interface_dipole_eV": "How far joining raises the film's levels against the substrate's, from where a common vacuum level puts them."}, "search": ["the learned potential PET-MAD, with D3's dispersion, relaxed 32 placings of 2 pairs of endings, and has a work of separation of 1.82 J/m² for this one", "HfO₂ ends, before relaxing and in one cell of its face, in O₂, O₂ at 0.6 Å, Hf₂ at 1.1 Å, Hf₂ at 1.4 Å (the cut goes through a plane of O₄, and leaves it partly filled, with O₂)", "Ca₃BiN(100) is made neutral by a partly filled outer plane, and ends, before relaxing and in 2 cells of its face, in Ca₂N, Ca₂Bi₂ at 2.4 Å"], "other_endings": ["in the same DFT with Ca₃BiN ending in CaBi, Ca₄N₂ at 2.4 Å, which ranks 0.99 J/m² behind: valence offset +4.82 eV, conduction offset −0.57 eV, dipole −0.64 eV and work of separation 0.90 J/m², with a bare ionisation energy of 3.74 eV for Ca₃BiN and Ca–O nearest across (its joined cell's furthest atom, of Ca, moved 1.24 Å; less sure, for a rearranged joined cell)"], "bonding": "shortest distance across 1.98 Å (N–Hf, the film's atom first); contacts within 1.17 times their covalent radii and 0.7 Å of both atoms' shortest: N–Hf 2.0 per nm² at 1.98 Å, Ca–O 8.0 per nm² at 2.16–2.54 Å", "structure": {"cell_A": [[5.037, 0.0, 0.0], [0.0, 9.968, 0.0], [0.0, 0.0, 57.6]], "symbols": "O O O O Hf Hf Hf Hf O O O O O O O O Hf Hf Hf Hf O O O O O O O O Hf Hf Hf Hf O O O O O O O O Hf Hf Hf Hf O O O O O O O O Hf Hf Hf Hf O O O O O O O O Hf Hf Hf Hf O O O O O O O O Hf Hf Hf Hf O O O O Ca Ca N Ca Bi Ca Bi Ca Ca N Ca Ca N Ca Bi Ca Bi Ca Ca N Ca Ca N Ca Bi Ca Bi Ca Ca N Ca Ca N Ca Bi Ca Bi Ca Ca N Ca Ca N Ca Bi Ca Bi Ca Ca N", "substrate_atoms": 84, "positions_from_the_learned_potential_A": [[2.62, 4.96, 7.25], [4.93, 9.94, 7.25], [2.21, 7.79, 7.51], [0.31, 2.81, 7.51], [3.79, 3.78, 8.28], [3.77, 8.76, 8.28], [1.55, 6.2, 8.45], [0.97, 1.21, 8.45], [2.9, 2.09, 8.86], [4.66, 7.07, 8.86], [2.6, 4.78, 9.76], [4.96, 9.77, 9.76], [0.09, 4.8, 9.58], [2.43, 9.78, 9.58], [0.43, 2.19, 10.21], [2.1, 7.17, 10.21], [3.87, 6.12, 10.73], [3.69, 1.14, 10.73], [1.3, 3.84, 11.11], [1.22, 8.82, 11.11], [4.45, 7.86, 11.61], [3.11, 2.87, 11.61], [0.05, 5.19, 12.16], [2.47, 0.21, 12.16], [2.57, 5.25, 12.33], [4.99, 0.27, 12.33], [1.86, 7.89, 12.91], [0.66, 2.9, 12.91], [3.81, 3.84, 13.37], [3.75, 8.82, 13.37], [1.23, 6.13, 13.74], [1.29, 1.15, 13.74], [3.18, 2.08, 14.2], [4.37, 7.07, 14.2], [2.51, 4.75, 14.79], [0.01, 9.73, 14.79], [5.02, 4.75, 14.92], [2.53, 9.73, 14.92], [0.66, 2.08, 15.51], [1.86, 7.07, 15.51], [3.75, 6.13, 15.98], [3.81, 1.15, 15.98], [1.29, 3.84, 16.34], [1.23, 8.82, 16.34], [4.37, 7.89, 16.8], [3.18, 2.9, 16.8], [0.01, 5.22, 17.4], [2.51, 0.23, 17.4], [2.53, 5.22, 17.52], [5.02, 0.23, 17.52], [1.86, 7.89, 18.12], [0.66, 2.9, 18.12], [3.81, 3.84, 18.58], [3.75, 8.82, 18.58], [1.23, 6.13, 18.95], [1.29, 1.15, 18.95], [3.18, 2.08, 19.41], [4.37, 7.07, 19.41], [2.45, 4.7, 19.99], [0.05, 9.68, 20.01], [4.97, 4.81, 20.17], [2.55, 9.75, 20.21], [0.55, 2.13, 20.68], [1.94, 7.1, 20.7], [3.76, 6.23, 21.22], [3.85, 1.07, 21.21], [1.19, 3.85, 21.49], [1.34, 8.82, 21.66], [4.77, 7.68, 22.31], [2.86, 2.65, 22.18], [4.95, 5.15, 22.7], [2.71, 0.11, 22.86], [2.49, 5.1, 22.51], [0.16, 0.29, 22.55], [2.32, 7.74, 23.27], [0.4, 2.95, 23.45], [3.56, 3.76, 23.76], [3.91, 8.82, 24.27], [1.28, 6.22, 23.83], [1.42, 1.31, 23.95], [2.86, 2.32, 24.9], [0.05, 7.2, 25.04], [2.58, 5.18, 25.0], [0.29, 0.18, 25.06], [3.32, 1.55, 50.27], [0.79, 4.13, 50.35], [3.31, 3.65, 50.3], [3.32, 4.1, 48.05], [0.79, 1.14, 48.19], [3.31, 8.5, 47.92], [0.79, 6.27, 47.89], [3.32, 1.27, 45.73], [0.8, 3.71, 45.65], [3.31, 3.71, 45.6], [3.32, 6.19, 45.52], [0.8, 8.72, 45.62], [3.32, 8.71, 45.65], [3.32, 3.72, 43.23], [0.8, 1.23, 43.23], [3.32, 8.71, 43.23], [0.8, 6.21, 43.23], [3.32, 1.23, 40.81], [0.8, 3.72, 40.81], [3.32, 3.72, 40.81], [3.32, 6.21, 40.81], [0.8, 8.71, 40.81], [3.32, 8.71, 40.81], [3.32, 3.72, 38.4], [0.8, 1.23, 38.4], [3.32, 8.71, 38.4], [0.8, 6.21, 38.4], [3.32, 1.23, 35.99], [0.8, 3.72, 35.99], [3.32, 3.72, 35.99], [3.32, 6.21, 35.99], [0.8, 8.71, 35.99], [3.32, 8.71, 35.99], [3.32, 3.72, 33.57], [0.8, 1.23, 33.57], [3.32, 8.71, 33.57], [0.8, 6.21, 33.57], [3.32, 1.22, 31.28], [0.79, 3.74, 31.15], [3.31, 3.71, 31.12], [3.33, 6.24, 31.06], [0.81, 8.69, 31.16], [3.32, 8.71, 31.17], [3.28, 3.46, 28.81], [0.78, 1.23, 29.0], [3.33, 9.04, 28.76], [0.85, 6.2, 28.8], [3.54, 6.45, 26.53], [0.93, 8.82, 26.61], [3.13, 8.66, 26.13]], "relaxed_positions_A": [[2.62, 4.96, 7.25], [4.93, 9.94, 7.25], [2.21, 7.79, 7.51], [0.31, 2.81, 7.51], [3.79, 3.78, 8.28], [3.77, 8.76, 8.28], [1.55, 6.2, 8.45], [0.97, 1.21, 8.45], [2.9, 2.09, 8.86], [4.66, 7.07, 8.86], [2.6, 4.78, 9.76], [4.96, 9.77, 9.76], [0.09, 4.8, 9.58], [2.43, 9.78, 9.58], [0.43, 2.19, 10.21], [2.1, 7.17, 10.21], [3.87, 6.12, 10.73], [3.69, 1.14, 10.73], [1.3, 3.84, 11.11], [1.22, 8.82, 11.11], [4.45, 7.86, 11.61], [3.11, 2.87, 11.61], [0.05, 5.19, 12.16], [2.47, 0.21, 12.16], [2.57, 5.25, 12.33], [4.99, 0.27, 12.33], [1.86, 7.89, 12.91], [0.66, 2.9, 12.91], [3.81, 3.84, 13.37], [3.75, 8.82, 13.37], [1.23, 6.13, 13.74], [1.29, 1.15, 13.74], [3.18, 2.08, 14.2], [4.37, 7.07, 14.2], [2.51, 4.75, 14.79], [0.01, 9.73, 14.79], [5.02, 4.75, 14.92], [2.53, 9.73, 14.92], [0.66, 2.08, 15.51], [1.86, 7.07, 15.51], [3.75, 6.13, 15.98], [3.81, 1.15, 15.98], [1.29, 3.84, 16.34], [1.23, 8.82, 16.34], [4.37, 7.89, 16.8], [3.18, 2.9, 16.8], [0.01, 5.22, 17.4], [2.51, 0.23, 17.4], [2.53, 5.22, 17.52], [5.02, 0.23, 17.52], [1.86, 7.89, 18.12], [0.66, 2.9, 18.12], [3.81, 3.84, 18.58], [3.75, 8.82, 18.58], [1.23, 6.13, 18.95], [1.29, 1.15, 18.95], [3.18, 2.08, 19.41], [4.37, 7.07, 19.41], [2.44, 4.69, 19.98], [0.05, 9.68, 19.98], [4.96, 4.81, 20.16], [2.55, 9.74, 20.21], [0.55, 2.16, 20.64], [1.93, 7.08, 20.7], [3.77, 6.24, 21.23], [3.87, 1.06, 21.2], [1.2, 3.85, 21.49], [1.36, 8.81, 21.69], [4.71, 7.75, 22.23], [2.88, 2.63, 22.17], [4.98, 5.17, 22.69], [2.79, 0.08, 22.88], [2.51, 5.08, 22.52], [0.28, 0.39, 22.46], [2.27, 7.7, 23.3], [0.46, 2.97, 23.47], [3.59, 3.72, 23.76], [3.88, 8.75, 24.36], [1.31, 6.14, 23.91], [1.46, 1.28, 23.94], [2.92, 2.27, 24.88], [0.01, 7.12, 25.04], [2.64, 5.13, 25.03], [0.34, 0.07, 24.99], [3.32, 1.53, 50.35], [0.8, 4.11, 50.43], [3.32, 3.63, 50.38], [3.32, 4.08, 48.13], [0.8, 1.12, 48.27], [3.32, 8.48, 48.0], [0.8, 6.25, 47.97], [3.33, 1.25, 45.81], [0.81, 3.69, 45.73], [3.32, 3.69, 45.68], [3.33, 6.17, 45.6], [0.81, 8.7, 45.7], [3.32, 8.69, 45.74], [3.32, 3.7, 43.31], [0.81, 1.21, 43.31], [3.32, 8.68, 43.31], [0.81, 6.19, 43.31], [3.32, 1.21, 40.89], [0.81, 3.7, 40.89], [3.32, 3.7, 40.89], [3.32, 6.19, 40.89], [0.81, 8.68, 40.89], [3.32, 8.68, 40.89], [3.32, 3.7, 38.48], [0.81, 1.21, 38.48], [3.32, 8.68, 38.48], [0.81, 6.19, 38.48], [3.32, 1.21, 36.07], [0.81, 3.7, 36.07], [3.32, 3.7, 36.07], [3.32, 6.19, 36.07], [0.81, 8.68, 36.07], [3.32, 8.68, 36.07], [3.32, 3.7, 33.65], [0.81, 1.21, 33.65], [3.32, 8.68, 33.65], [0.81, 6.19, 33.65], [3.33, 1.2, 31.35], [0.8, 3.7, 31.24], [3.32, 3.68, 31.19], [3.33, 6.21, 31.14], [0.81, 8.68, 31.24], [3.33, 8.69, 31.23], [3.3, 3.43, 28.9], [0.8, 1.22, 29.0], [3.33, 9.0, 28.89], [0.87, 6.17, 28.83], [3.54, 6.39, 26.62], [0.91, 8.84, 26.68], [3.12, 8.6, 26.18]], "largest_force_eV_per_A": 0.025}, "notes_on_the_results": {"warnings": ["HfO₂'s bare levels, and so the dipole, are those of its partly filled plane, and may be far from a real surface's. So may the line-up, where the crystals hardly bond.", "Ca₃BiN's bare levels, and so the dipole, are those of its partly filled plane, and may be far from a real surface's. So may the line-up, where the crystals hardly bond.", "The comparison with measurements had no search of the whole zone, and took every spin–orbit shift from r²SCAN, so it doesn't test how the edges of Ca₃BiN are found here."]}, "run_times": ["structure search with the learned potential PET-MAD and D3 (134 atoms): 347 s on 16 vCPUs (AMD EPYC).", "r²SCAN+rVV10 potentials and edges of a bulk crystal in our DFT code, 2 runs (5 to 24 atoms): 5 to 12 s each on 16 vCPUs (AMD EPYC, Intel Xeon).", "HSE06 band edges of a bulk crystal in our DFT code (24 atoms): 25 s on 60 vCPUs (AMD EPYC).", "HSE06 band edges of a bulk crystal in our DFT code (5 atoms): 7 s on 16 vCPUs (AMD EPYC).", "r²SCAN+rVV10 relaxation of a slab in our DFT code, 5 runs (50 to 134 atoms): 82 to 1,800 s each on 16 vCPUs (Intel Xeon).", "r²SCAN+rVV10 single point of a slab in our DFT code, 5 runs (50 to 134 atoms): 31 to 191 s each on 16 vCPUs (Intel Xeon).", "HSE06 band edges of HfO₂, at listed points and over the zone, in our DFT code (24 atoms): 34 s on 16 vCPUs (AMD EPYC).", "HSE06 band edges of Ca₃BiN, at listed points and over the zone, in our DFT code (5 atoms): 8 s on 16 vCPUs (AMD EPYC).", "HSE06 band edges of Ca₃BiN over the zone, without and with spin–orbit coupling, each started from r²SCAN, in our DFT code (5 atoms): 58 s on 16 vCPUs (Intel Xeon)."]}